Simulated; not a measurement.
{"formula": "KAcTiO4", "space_group": "P4/nmm", "property": "band gap", "method": {"name": "HSE06, without phonons or spin–orbit coupling, but for the values that name the coupling", "program": "dft"}, "notes": ["HSE06's band edges were sought on its k-mesh, at points where the ground state's bands lie at or near their edges, and where its own levels pointed to a narrower gap. So a place that symmetry doesn't fix is usually taken from those bands, and is only rough.", "The change that spin–orbit coupling makes to the gap is from HSE06 made self-consistent with it.", "Coordinates of k are in the reciprocal axes of the conventional cell."], "values": {"band_gap_eV": 4.09, "gap_type": "indirect", "valence_top_at": "near k = (0.2, 0, 0)", "conduction_bottom_at": "Γ", "least_direct_gap_eV": 4.23, "least_direct_gap_at": "Γ", "band_gap_with_spin_orbit_eV": 4.02, "least_direct_gap_with_spin_orbit_eV": 4.06}, "structure": {"origin_choice": 2, "cell": {"a": 3.859, "c": 13.887}, "sites": [["K", "2c", 0.25, 0.25, 0.0913], ["Ac", "2c", 0.25, 0.25, 0.3907], ["Ti", "2c", 0.25, 0.25, 0.7676], ["O", "2c", 0.25, 0.25, 0.5729], ["O", "2c", 0.25, 0.25, 0.8924], ["O", "4f", 0.75, 0.25, 0.263]], "relaxed_in": "r²SCAN", "starting_structure": "a guess, made by putting other elements into another crystal's structure, and relaxing or resizing it with learned potentials"}, "ground_state": {"method": "r²SCAN", "program": "dft", "energy_above_hull_meV_per_atom": 0, "band_gap_eV": 2.89, "band_gap_with_spin_orbit_eV": 2.84, "magnetic_order": "none"}, "notes_on_the_results": {"on_the_method": {"known_error": "In our tests on 35 oxides of early transition metals to which it gave over 4 eV, HSE06's gap was always wider than the measured one, mostly an edge of absorption, by 1.0 eV on average."}}, "run_times": {"this_property": ["HSE06 single point with band energies, 2 runs (14 atoms): 9 s (18 k-points, bands at 2 k-points) and 40 s (50 k-points, bands at 6 k-points) on 16 vCPUs.", "HSE06+SOC single point with band energies (14 atoms, 18 k-points, bands at 2 k-points): 5.4 min on 32 vCPUs (Intel Xeon).", "Together these used 3.1 vCPU-hours."]}}